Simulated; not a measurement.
{"material": "P-3m1 SrZn₂P₂(0001) on I4/mmm Na₂HgO₂(001)", "family": "junctions of semiconductors and insulators", "design": {"substrate": "Na2HgO2", "film": "SrZn2P2", "fit": 1}, "method": "One abrupt interface between two stoichiometric slabs in vacuum, at 0 K, with the film strained to the substrate. Indices are on the axes of each space group's standard setting. Each crystal was relaxed beforehand in r²SCAN+rVV10 in VASP. The learned potential PET-MAD ranked its faces and endings, and with D3 chose the arrangement, and but for magnetic metals and some other magnets set the film's thinning and inner displacements and each slab's far face, which DFT holds as they are. r²SCAN+rVV10 in our DFT code (PAW, 480 eV, dipole correction) relaxed up to 6 Å on each side of the interface, and the same atoms of each slab alone, for up to three pairs of endings. The values are those of the pair with the highest work of separation less the cost of its two cuts, which is the potential's less what the bare slabs gain in DFT. Band edges are those of the unstrained bulk crystals in HSE06, plus any spin–orbit shift from r²SCAN in VASP, lined up by the atoms' potentials in each slab's middle, and followed to the interface along any field there.", "check_against_measurements": {"summary": "The valence offsets were compared with published measurements on 103 pairs, whatever face was measured, and the conduction offsets on 40, many of them derived from measured gaps. They were 0.91 and 0.93 eV off (root mean square). Half of the valence offsets were within 0.38 eV, but 19 missed by over 1 eV, and the worst by 3.9 eV. Sorted afterwards, those with a face that is said to be made neutral by a partly filled plane, or with a warning of a field, did no better than predicting no change, and those with a gap of over 6 eV were about 1.2 eV off. The work and the dipole are unchecked. About a fifth of the library was added after this comparison: most of its magnets, ordered alloys and semimetals, every crystal of over 24 atoms, and those with Pr, Nd or a noble gas.", "properties": {"valence offset": {"bar": "missed, with a mean error in a change of 0.92 eV, against a bar of 0.35 and 1.76 for predicting no change", "least_change_taken_as_resolved": "0.95 eV"}, "conduction offset": {"bar": "missed, with a mean error in a change of 0.70 eV, against a bar of 0.35 and 1.42 for predicting no change", "least_change_taken_as_resolved": "0.95 eV"}}}, "known_limit": "Our DFT code often warns that a k-mesh, which is shifted off Γ, lacks the crystal's symmetry. For 107 bulk crystals with that warning, the HSE06 gaps were within 0.1 eV of VASP's. Its effect on the slabs is untested.", "warnings": ["Nothing tests how far the two crystals would react in time, or whether this interface could be grown. Other faces, endings or oxygen contents can give very different values."], "substrate": {"formula": "Na2HgO2", "space_group": "I4/mmm", "lattice_lengths_A": [3.349, 3.349, 13.312], "face": "(001)", "cells_in_the_ending": 1, "outer_planes_before_relaxing": "Na, O at 0.4 Å, Hg at 2.4 Å", "on_the_relaxed_bare_face": "each element's outermost atom lies at a depth of 0.0 Å for Na, 0.3 Å for O and 2.3 Å for Hg", "hse06_gap_eV": 2.79, "r2scan_rvv10_gap_without_spin_orbit_coupling_eV": 1.97, "spin_orbit_coupling_included": true, "bare_ionisation_energy_eV": 4.48, "bare_electron_affinity_eV": 1.69}, "film": {"formula": "SrZn2P2", "space_group": "P-3m1", "lattice_lengths_A": [4.068, 4.068, 7.079], "face": "(0001)", "cells_in_the_ending": 1, "outer_planes_before_relaxing": "Zn, P at 0.7 Å, Sr at 2.6 Å", "on_the_relaxed_bare_face": "each element's outermost atom lies at a depth of 0.0 Å for Zn, 0.4 Å for P and 2.5 Å for Sr", "note": "The lattice lengths are the unstrained crystal's, and the bare levels the strained film's.", "hse06_gap_eV": 1.45, "r2scan_rvv10_gap_without_spin_orbit_coupling_eV": 1.05, "spin_orbit_coupling_included": true, "bare_ionisation_energy_eV": 4.85, "bare_electron_affinity_eV": 3.4}, "fit": "5 cells of SrZn₂P₂(0001) on 6 of Na₂HgO₂(001), with [1-100] along [010], in 67.3 Å² and 190 atoms; the film is strained by −1.2% and −4.9% in the plane and +1.8% along its normal", "values": {"valence_offset_eV": 1.96, "conduction_offset_eV": 0.61, "work_of_separation_J_per_m2": 0.62, "shortest_distance_across_A": 2.12, "interface_dipole_eV": 2.33, "alignment": "staggered (type II), with the lower conduction edge in Na₂HgO₂ and the higher valence edge in SrZn₂P₂"}, "standard_errors": {}, "definitions": {"valence_offset_eV": "The film's valence edge less the substrate's.", "conduction_offset_eV": "The film's conduction edge less the substrate's.", "work_of_separation_J_per_m2": "The energy to part the interface into two relaxed slabs, with the film still strained.", "shortest_distance_across_A": "The shortest distance between an atom of the substrate and one of the film.", "interface_dipole_eV": "How far joining raises the film's levels against the substrate's, from where a common vacuum level puts them."}, "search": ["the learned potential PET-MAD, with D3's dispersion, relaxed 32 placings, and has a work of separation of 0.87 J/m² for this one", "Na₂HgO₂ ends, before relaxing and in one cell of its face, in Na, O at 0.4 Å, Hg at 2.4 Å", "SrZn₂P₂ ends, before relaxing and in one cell of its face, in Zn, P at 0.7 Å, Sr at 2.6 Å"], "other_endings": [], "bonding": "shortest distance across 2.12 Å (Zn–O, the film's atom first); contacts within 1.17 times their covalent radii and 0.7 Å of both atoms' shortest: Zn–O 1.5 per nm² at 2.12 Å, P–Na 5.9 per nm² at 2.90–2.97 Å, Zn–Na 11.9 per nm² at 2.90–2.97 Å", "structure": {"cell_A": [[-6.698, 0.0, 0.0], [-3.349, -10.047, 0.0], [0.0, 0.0, 60.48]], "symbols": "Na O Hg O Na Na O Hg O Na Na O Hg O Na Na O Hg O Na Na O Hg O Na Na O Hg O Na Na O Hg O Na Na O Hg O Na Na O Hg O Na Na O Hg O Na Na O Hg O Na Na O Hg O Na Na O Hg O Na Na O Hg O Na Na O Hg O Na Na O Hg O Na Na O Hg O Na Na O Hg O Na Zn P Sr P Zn Zn P Sr P Zn Zn P Sr P Zn Zn P Sr P Zn Zn P Sr P Zn Zn P Sr P Zn Zn P Sr P Zn Zn P Sr P Zn Zn P Sr P Zn Zn P Sr P Zn Zn P Sr P Zn Zn P Sr P Zn Zn P Sr P Zn Zn P Sr P Zn Zn P Sr P Zn Zn P Sr P Zn Zn P Sr P Zn Zn P Sr P Zn Zn P Sr P Zn Zn P Sr P Zn", "substrate_atoms": 90, "positions_from_the_learned_potential_A": [[-5.02, -5.02, 6.89], [-3.34, -3.35, 7.21], [-6.69, -6.7, 9.2], [-6.7, -6.7, 11.19], [-5.02, -5.02, 11.55], [-6.7, -6.7, 13.47], [-5.02, -5.02, 13.84], [-5.02, -5.02, 15.84], [-5.02, -5.02, 17.83], [-6.7, -6.7, 18.2], [-5.02, -5.02, 20.13], [-3.35, -3.34, 20.41], [-6.69, -6.75, 22.64], [-6.67, -6.75, 24.68], [-4.95, -5.05, 24.74], [-5.02, -1.67, 6.89], [-3.34, -0.0, 7.21], [-6.69, -3.35, 9.2], [-6.7, -3.35, 11.19], [-5.02, -1.67, 11.55], [-6.7, -3.35, 13.47], [-5.02, -1.67, 13.84], [-5.02, -1.67, 15.84], [-5.02, -1.67, 17.83], [-6.7, -3.35, 18.2], [-5.02, -1.67, 20.13], [-6.7, -10.04, 20.4], [-6.68, -3.35, 22.64], [-6.67, -3.36, 24.67], [-4.95, -1.67, 24.74], [-8.37, -5.02, 6.89], [-6.69, -3.35, 7.21], [-3.34, -6.7, 9.2], [-3.35, -6.7, 11.19], [-8.37, -5.02, 11.55], [-3.35, -6.7, 13.47], [-1.67, -5.02, 13.84], [-8.37, -5.02, 15.84], [-8.37, -5.02, 17.83], [-3.35, -6.7, 18.2], [-1.68, -5.02, 20.13], [-6.7, -3.35, 20.66], [-3.34, -6.67, 22.38], [-3.33, -6.71, 24.35], [-1.7, -5.04, 24.82], [-1.67, -1.67, 6.89], [-6.69, -0.0, 7.21], [-3.34, -3.35, 9.2], [-3.35, -3.35, 11.19], [-1.67, -1.67, 11.55], [-3.35, -3.35, 13.47], [-1.67, -1.67, 13.84], [-1.67, -1.67, 15.84], [-1.67, -1.67, 17.83], [-3.35, -3.35, 18.2], [-1.68, -1.67, 20.12], [-6.7, -0.0, 20.66], [-3.34, -3.35, 22.38], [-3.32, -3.36, 24.36], [-1.7, -1.68, 24.82], [-5.02, -8.37, 6.89], [-3.34, -6.7, 7.21], [-6.69, -10.04, 9.2], [-3.35, -0.0, 11.19], [-5.02, -8.37, 11.55], [-6.7, -10.05, 13.47], [-5.02, -8.37, 13.84], [-5.02, -8.37, 15.84], [-5.02, -8.37, 17.83], [-6.7, -10.05, 18.2], [-5.02, -8.37, 20.12], [-3.35, -6.7, 20.4], [-3.34, -0.03, 22.37], [-3.33, -0.01, 24.35], [-5.0, -8.39, 24.72], [-8.37, -8.37, 6.89], [-6.69, -6.7, 7.21], [-10.04, -10.04, 9.2], [-0.0, -0.0, 11.19], [-8.37, -8.37, 11.55], [-10.05, -10.05, 13.47], [-8.37, -8.37, 13.84], [-8.37, -8.37, 15.84], [-8.37, -8.37, 17.83], [-10.05, -10.05, 18.2], [-8.37, -8.37, 20.13], [-6.7, -6.69, 20.66], [-3.34, -10.0, 22.64], [-10.02, -10.02, 24.68], [-8.35, -8.38, 24.72], [-9.01, -7.38, 53.59], [-3.4, -5.37, 53.21], [-7.86, -5.37, 51.1], [-8.95, -7.38, 49.13], [-3.34, -5.37, 48.43], [-8.98, -7.38, 46.6], [-3.37, -5.37, 45.9], [-7.83, -5.37, 43.91], [-8.94, -7.38, 41.93], [-3.34, -5.37, 41.23], [-8.98, -7.38, 39.39], [-3.37, -5.37, 38.69], [-7.83, -5.37, 36.71], [-8.94, -7.38, 34.72], [-3.34, -5.37, 34.02], [-8.98, -7.38, 32.19], [-3.36, -5.38, 31.5], [-7.8, -5.38, 29.5], [-8.92, -7.43, 27.46], [-3.31, -5.41, 27.17], [-5.66, -9.39, 53.59], [-6.75, -7.38, 53.21], [-4.51, -7.38, 51.1], [-5.6, -9.39, 49.13], [-6.69, -7.38, 48.43], [-5.63, -9.39, 46.6], [-6.72, -7.38, 45.9], [-4.48, -7.38, 43.91], [-5.59, -9.39, 41.93], [-6.69, -7.38, 41.23], [-5.63, -9.39, 39.39], [-6.72, -7.38, 38.69], [-4.48, -7.38, 36.71], [-5.59, -9.39, 34.72], [-6.69, -7.38, 34.02], [-5.63, -9.39, 32.19], [-6.71, -7.38, 31.5], [-4.47, -7.41, 29.47], [-5.57, -9.34, 27.46], [-6.68, -7.22, 26.75], [-2.31, -3.36, 53.59], [-3.4, -1.35, 53.21], [-1.16, -1.35, 51.1], [-2.25, -3.36, 49.13], [-3.34, -1.35, 48.43], [-2.28, -3.36, 46.6], [-3.37, -1.35, 45.9], [-1.13, -1.35, 43.91], [-2.24, -3.36, 41.93], [-3.34, -1.35, 41.23], [-2.28, -3.36, 39.39], [-3.37, -1.35, 38.69], [-1.13, -1.35, 36.71], [-2.24, -3.36, 34.72], [-3.34, -1.35, 34.02], [-2.28, -3.36, 32.19], [-3.36, -1.35, 31.5], [-1.1, -1.34, 29.5], [-2.19, -3.36, 27.49], [-3.31, -1.32, 27.17], [-5.66, -1.35, 53.59], [-3.4, -9.39, 53.21], [-7.86, -9.39, 51.1], [-5.6, -1.35, 49.13], [-3.34, -9.39, 48.43], [-5.63, -1.35, 46.6], [-3.37, -9.39, 45.9], [-7.83, -9.39, 43.91], [-5.59, -1.35, 41.93], [-3.34, -9.39, 41.23], [-5.63, -1.35, 39.39], [-3.37, -9.39, 38.69], [-7.83, -9.39, 36.71], [-5.59, -1.35, 34.72], [-3.34, -9.39, 34.02], [-5.63, -1.35, 32.19], [-3.36, -9.39, 31.5], [-7.82, -9.36, 29.47], [-5.56, -1.4, 27.57], [-3.33, -9.55, 26.75], [-5.66, -5.37, 53.59], [-6.75, -3.36, 53.21], [-4.51, -3.36, 51.1], [-5.6, -5.37, 49.13], [-6.69, -3.36, 48.43], [-5.63, -5.37, 46.6], [-6.72, -3.36, 45.9], [-4.48, -3.36, 43.91], [-5.59, -5.37, 41.93], [-6.69, -3.36, 41.23], [-5.63, -5.37, 39.39], [-6.72, -3.36, 38.69], [-4.48, -3.36, 36.71], [-5.59, -5.37, 34.72], [-6.69, -3.36, 34.02], [-5.63, -5.37, 32.19], [-6.72, -3.36, 31.51], [-4.46, -3.36, 29.53], [-5.56, -5.33, 27.57], [-6.64, -3.36, 26.74]], "relaxed_positions_A": [[-5.02, -5.02, 6.89], [-3.34, -3.35, 7.21], [-6.69, -6.7, 9.2], [-6.7, -6.7, 11.19], [-5.02, -5.02, 11.55], [-6.7, -6.7, 13.47], [-5.02, -5.02, 13.84], [-5.02, -5.02, 15.84], [-5.02, -5.02, 17.83], [-6.7, -6.7, 18.2], [-5.03, -5.02, 20.14], [-3.35, -3.35, 20.42], [-6.69, -6.74, 22.61], [-6.67, -6.73, 24.62], [-4.96, -5.05, 24.79], [-5.02, -1.67, 6.89], [-3.34, -0.0, 7.21], [-6.69, -3.35, 9.2], [-6.7, -3.35, 11.19], [-5.02, -1.67, 11.55], [-6.7, -3.35, 13.47], [-5.02, -1.67, 13.84], [-5.02, -1.67, 15.84], [-5.02, -1.67, 17.83], [-6.7, -3.35, 18.2], [-5.03, -1.67, 20.15], [-6.7, -10.04, 20.42], [-6.69, -3.35, 22.66], [-6.67, -3.36, 24.68], [-4.96, -1.66, 24.79], [-8.37, -5.02, 6.89], [-6.69, -3.35, 7.21], [-3.34, -6.7, 9.2], [-3.35, -6.7, 11.19], [-8.37, -5.02, 11.55], [-3.35, -6.7, 13.47], [-1.67, -5.02, 13.84], [-8.37, -5.02, 15.84], [-8.37, -5.02, 17.83], [-3.35, -6.7, 18.2], [-1.67, -5.02, 20.14], [-6.7, -3.35, 20.68], [-3.34, -6.68, 22.39], [-3.32, -6.7, 24.36], [-1.68, -5.05, 24.87], [-1.67, -1.67, 6.89], [-6.69, -0.0, 7.21], [-3.34, -3.35, 9.2], [-3.35, -3.35, 11.19], [-1.67, -1.67, 11.55], [-3.35, -3.35, 13.47], [-1.67, -1.67, 13.84], [-1.67, -1.67, 15.84], [-1.67, -1.67, 17.83], [-3.35, -3.35, 18.2], [-1.67, -1.67, 20.14], [-6.7, 0.0, 20.63], [-3.34, -3.35, 22.39], [-3.32, -3.36, 24.35], [-1.68, -1.66, 24.88], [-5.02, -8.37, 6.89], [-3.34, -6.7, 7.21], [-6.69, -10.04, 9.2], [-3.35, -0.0, 11.19], [-5.02, -8.37, 11.55], [-6.7, -10.05, 13.47], [-5.02, -8.37, 13.84], [-5.02, -8.37, 15.84], [-5.02, -8.37, 17.83], [-6.7, -10.05, 18.2], [-5.02, -8.37, 20.14], [-3.35, -6.7, 20.42], [-3.34, -0.02, 22.39], [-3.32, -0.01, 24.35], [-4.99, -8.38, 24.77], [-8.37, -8.37, 6.89], [-6.69, -6.7, 7.21], [-10.04, -10.04, 9.2], [-0.0, -0.0, 11.19], [-8.37, -8.37, 11.55], [-10.05, -10.05, 13.47], [-8.37, -8.37, 13.84], [-8.37, -8.37, 15.84], [-8.37, -8.37, 17.83], [-10.05, -10.05, 18.2], [-8.37, -8.37, 20.14], [-6.7, -6.7, 20.62], [-3.34, -10.01, 22.61], [-10.02, -10.02, 24.63], [-8.34, -8.38, 24.77], [-9.01, -7.38, 53.68], [-3.4, -5.37, 53.3], [-7.86, -5.37, 51.2], [-8.95, -7.38, 49.23], [-3.34, -5.37, 48.53], [-8.98, -7.38, 46.7], [-3.38, -5.37, 46.0], [-7.83, -5.37, 44.01], [-8.94, -7.38, 42.02], [-3.34, -5.37, 41.32], [-8.98, -7.38, 39.49], [-3.38, -5.37, 38.79], [-7.83, -5.37, 36.8], [-8.94, -7.38, 34.82], [-3.34, -5.37, 34.11], [-8.98, -7.38, 32.28], [-3.37, -5.38, 31.58], [-7.8, -5.37, 29.6], [-8.92, -7.43, 27.51], [-3.32, -5.4, 27.24], [-5.66, -9.39, 53.68], [-6.75, -7.38, 53.3], [-4.51, -7.38, 51.2], [-5.6, -9.39, 49.23], [-6.69, -7.38, 48.53], [-5.63, -9.39, 46.7], [-6.72, -7.38, 46.0], [-4.49, -7.38, 44.01], [-5.6, -9.39, 42.02], [-6.69, -7.38, 41.32], [-5.63, -9.39, 39.49], [-6.72, -7.38, 38.79], [-4.49, -7.38, 36.8], [-5.6, -9.39, 34.82], [-6.69, -7.38, 34.11], [-5.63, -9.39, 32.28], [-6.72, -7.38, 31.59], [-4.47, -7.41, 29.59], [-5.57, -9.35, 27.51], [-6.67, -7.27, 26.9], [-2.31, -3.36, 53.68], [-3.4, -1.35, 53.3], [-1.17, -1.35, 51.2], [-2.25, -3.36, 49.23], [-3.34, -1.35, 48.53], [-2.28, -3.36, 46.7], [-3.38, -1.35, 46.0], [-1.14, -1.35, 44.01], [-2.25, -3.36, 42.02], [-3.34, -1.35, 41.32], [-2.28, -3.36, 39.49], [-3.38, -1.35, 38.79], [-1.14, -1.35, 36.8], [-2.25, -3.36, 34.82], [-3.34, -1.35, 34.11], [-2.28, -3.36, 32.28], [-3.37, -1.35, 31.58], [-1.1, -1.35, 29.6], [-2.19, -3.36, 27.54], [-3.32, -1.32, 27.24], [-5.66, -1.35, 53.68], [-3.4, -9.39, 53.3], [-7.86, -9.39, 51.2], [-5.6, -1.35, 49.23], [-3.34, -9.39, 48.53], [-5.63, -1.35, 46.7], [-3.38, -9.39, 46.0], [-7.83, -9.39, 44.01], [-5.6, -1.35, 42.02], [-3.34, -9.39, 41.32], [-5.63, -1.35, 39.49], [-3.38, -9.39, 38.79], [-7.83, -9.39, 36.8], [-5.6, -1.35, 34.82], [-3.34, -9.39, 34.11], [-5.63, -1.35, 32.28], [-3.37, -9.39, 31.59], [-7.82, -9.37, 29.59], [-5.57, -1.39, 27.6], [-3.32, -9.5, 26.89], [-5.66, -5.37, 53.68], [-6.75, -3.36, 53.3], [-4.51, -3.36, 51.2], [-5.6, -5.37, 49.23], [-6.69, -3.36, 48.53], [-5.63, -5.37, 46.7], [-6.72, -3.36, 46.0], [-4.49, -3.36, 44.01], [-5.6, -5.37, 42.02], [-6.69, -3.36, 41.32], [-5.63, -5.37, 39.49], [-6.72, -3.36, 38.79], [-4.49, -3.36, 36.8], [-5.6, -5.37, 34.82], [-6.69, -3.36, 34.11], [-5.63, -5.37, 32.28], [-6.72, -3.36, 31.59], [-4.47, -3.36, 29.63], [-5.57, -5.34, 27.6], [-6.64, -3.36, 26.8]], "largest_force_eV_per_A": 0.057}, "run_times": ["structure search with the learned potential PET-MAD and D3 (190 atoms): 361 s on 16 vCPUs (AMD EPYC).", "r²SCAN+rVV10 potentials and edges of a bulk crystal in our DFT code, 2 runs (5 atoms): 4 to 5 s each on 16 vCPUs (AMD EPYC).", "HSE06 band edges of a bulk crystal in our DFT code, 2 runs (5 atoms): 7 to 10 s each on 16 vCPUs (AMD EPYC, Intel Xeon).", "r²SCAN+rVV10 relaxation of a slab in our DFT code, 3 runs (90 to 190 atoms): 112 to 1,150 s each on 16 vCPUs (AMD EPYC, Intel Xeon).", "r²SCAN+rVV10 single point of a slab in our DFT code, 3 runs (90 to 190 atoms): 52 to 299 s each on 16 vCPUs (AMD EPYC)."]}